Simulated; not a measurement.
{"material": "P6₃/mmc AuSn(10-11) on I4/mmm CaO₂(001)", "family": "metals on semiconductors and insulators", "design": {"substrate": "CaO2", "film": "AuSn", "fit": 1}, "method": "One abrupt interface between two stoichiometric slabs in vacuum, at 0 K, with the film strained to the substrate. Indices are on the axes of each space group's standard setting. Each crystal was relaxed beforehand in r²SCAN+rVV10 in VASP. The learned potential PET-MAD ranked its faces and endings, and with D3 chose the arrangement, and but for magnetic metals and some other magnets set the film's thinning and inner displacements and each slab's far face, which DFT holds as they are. r²SCAN+rVV10 in our DFT code (PAW, 480 eV, dipole correction) relaxed up to 6 Å on each side of the interface, and the same atoms of each slab alone, for up to three pairs of endings. The values are those of the pair with the highest work of separation less the cost of its two cuts, which is the potential's less what the bare slabs gain in DFT. Band edges are those of the unstrained bulk crystals in HSE06, plus any spin–orbit shift from r²SCAN in VASP, lined up by the atoms' potentials in each slab's middle, and followed to the interface along any field there.", "check_against_measurements": {"summary": "The barriers were compared with published measurements on 249 pairs, whatever face was measured and with a pair's two barriers related by its measured gap, and were 0.45 eV off for electrons and 0.53 for holes (root mean square), with the largest misses on wide gaps. Their differences between two substrates under one metal beat predicting none, though for electrons only narrowly without the gaps of over 5 eV, but those between two metals on one substrate didn't: they were 0.44 eV off against 0.38, though 70% of those measured at 0.2 eV or more had the right sign. The works were compared with those of 62 pairs, mostly from liquid drops on ceramics or glass and then raised by 28% (the median by which the solid metals' calculated surface energies exceed their liquids' measured surface tensions), and were 0.76 J/m² too high on average, most of all on nitrides, SiC and diamond, and their differences were worse than predicting none (1.04 against 0.54 J/m²). The dipole is unchecked. Where two metals' barriers were calculated to differ by 0.65 eV or more, the measured difference was typically a third of that, so a ranking of metals is the calculation's, and may not hold in real contacts. The 25 electron barriers that were calculated at 0.6 eV or less, with 1.5 eV or more for holes, were 0.5 eV too low on average. About a fifth of the library was added after this comparison: most of its magnets, ordered alloys and semimetals, every crystal of over 24 atoms, and those with Pr, Nd or a noble gas. Eleven electron barriers with those metals, seven of them Cr's, were then 0.77 eV off, or 0.43 without Cr on BN, which was 2.2 eV too low. Three more were stopped unfinished.", "properties": {"electron barrier": {"bar": "missed, with an error in a change of substrate of 0.63 eV, against a bar of 0.40 and 1.31 for predicting no change", "least_change_taken_as_resolved": "0.65 eV"}, "hole barrier": {"bar": "missed, with an error in a change of substrate of 0.80 eV, against a bar of 0.40 and 1.71 for predicting no change", "least_change_taken_as_resolved": "0.8 eV"}}, "failed": {"a barrier's change between two metals on one substrate": "an error of 0.44 eV, against a bar of 0.40 and 0.38 for predicting no change", "work of separation": "an error in a change of 1.04 J/m², against a bar of 0.45 and 0.54 for predicting no change"}}, "known_limit": "Against measurements of liquid metals on crystals with a gap, this method's works of separation did worse than predicting no change. They are those of ideal, clean faces, and can be many times the measured ones, above all on diamond, SiC and nitrides. Our DFT code often warns that a k-mesh, which is shifted off Γ, lacks the crystal's symmetry. For 107 bulk crystals with that warning, the HSE06 gaps were within 0.1 eV of VASP's. Its effect on the slabs is untested.", "warnings": ["Nothing tests how far the two crystals would react in time, or whether this interface could be grown. Other faces, endings or oxygen contents can give very different values."], "caution": "Some of these results are doubtful; see the notes after them.", "substrate": {"formula": "CaO2", "space_group": "I4/mmm", "lattice_lengths_A": [3.273, 3.273, 6.634], "face": "(001)", "cells_in_the_ending": 1, "outer_planes_before_relaxing": "O, Ca at 0.8 Å, O at 1.5 Å", "on_the_relaxed_bare_face": "each element's outermost atom lies at a depth of 0.0 Å for O and 0.8 Å for Ca", "hse06_gap_eV": 5.11, "r2scan_rvv10_gap_without_spin_orbit_coupling_eV": 3.51, "spin_orbit_coupling_included": false, "bare_ionisation_energy_eV": 6.45, "bare_electron_affinity_eV": 1.34}, "film": {"formula": "AuSn", "space_group": "P6_3/mmc", "lattice_lengths_A": [4.334, 4.334, 5.586], "face": "(10-11)", "cells_in_the_ending": 1, "outer_planes_before_relaxing": "AuSn, Sn at 0.5 Å, Au at 1.8 Å", "on_the_relaxed_bare_face": "each element's outermost atom lies at a depth of 0.0 Å for Sn and 0.5 Å for Au", "note": "The lattice lengths are the unstrained crystal's, and the bare levels the strained film's.", "bare_work_function_eV": 4.4}, "fit": "3 cells of AuSn(10-11) on 8 of CaO₂(001), with [01-1-1] along [110], in 85.7 Å² and 192 atoms; the film is strained by +0.7% and −2.7% in the plane and +1.6% along its normal", "values": {"electron_barrier_eV": 2.57, "hole_barrier_eV": 2.54, "work_of_separation_J_per_m2": 1.64, "shortest_distance_across_A": 1.95, "interface_dipole_eV": 0.5}, "standard_errors": {}, "definitions": {"electron_barrier_eV": "The substrate's conduction edge less the Fermi level.", "hole_barrier_eV": "The Fermi level less the substrate's valence edge.", "work_of_separation_J_per_m2": "The energy to part the interface into two relaxed slabs, with the film still strained.", "shortest_distance_across_A": "The shortest distance between an atom of the substrate and one of the film.", "interface_dipole_eV": "How far joining raises the film's levels against the substrate's, from where a common vacuum level puts them."}, "search": ["the learned potential PET-MAD, with D3's dispersion, relaxed 32 placings of 2 pairs of endings, and has a work of separation of 1.71 J/m² for this one", "CaO₂ ends, before relaxing and in one cell of its face, in O, Ca at 0.8 Å, O at 1.5 Å", "AuSn ends, before relaxing and in one cell of its face, in AuSn, Sn at 0.5 Å, Au at 1.8 Å"], "other_endings": ["in the same DFT with AuSn ending in Au, AuSn at 1.4 Å, Sn at 1.8 Å, which ranks 1.15 J/m² behind: electron barrier 2.52 eV, hole barrier 2.59 eV, dipole +0.80 eV and work of separation 0.49 J/m², with a bare work function of 4.66 eV for AuSn and Au–O nearest across (its joined cell's furthest atom, of Au, moved 0.50 Å)"], "bonding": "shortest distance across 1.95 Å (Sn–O, the film's atom first); contacts within 1.17 times their covalent radii and 0.7 Å of both atoms' shortest: Sn–O 10.5 per nm² at 1.95–2.40 Å, Au–O 1.2 per nm² at 2.19 Å", "structure": {"cell_A": [[6.546, 6.546, 0.0], [-6.546, 6.546, 0.0], [0.0, 0.0, 44.8]], "symbols": "O Ca O O Ca O O Ca O O Ca O O Ca O O Ca O O Ca O O Ca O O Ca O O Ca O O Ca O O Ca O O Ca O O Ca O O Ca O O Ca O O Ca O O Ca O O Ca O O Ca O O Ca O O Ca O O Ca O O Ca O O Ca O O Ca O O Ca O O Ca O O Ca O O Ca O O Ca O O Ca O O Ca O O Ca O O Ca O O Ca O O Ca O O Ca O O Ca O O Ca O O Ca O O Ca O O Ca O O Ca O O Ca O O Ca O O Ca O O Ca O Au Sn Au Sn Au Sn Au Sn Au Sn Au Sn Au Sn Au Sn Au Sn Au Sn Au Sn Au Sn Au Sn Au Sn Au Sn Au Sn Au Sn Au Sn Au Sn Au Sn Au Sn Au Sn Au Sn Au Sn", "substrate_atoms": 144, "positions_from_the_learned_potential_A": [[3.27, 9.81, 6.78], [-1.64, 4.9, 7.6], [3.27, 9.81, 8.29], [-1.65, 4.91, 10.14], [3.26, 9.82, 10.9], [-1.64, 4.91, 11.64], [-3.27, 3.27, 13.45], [-1.64, 4.91, 14.2], [-3.27, 3.27, 14.95], [-1.64, 4.91, 16.77], [-3.27, 3.27, 17.52], [-1.64, 4.91, 18.27], [-3.27, 3.27, 20.08], [-1.64, 4.9, 20.97], [3.25, 9.74, 21.59], [-1.55, 4.91, 23.41], [-3.11, 3.36, 24.05], [-3.29, 4.89, 25.82], [-3.28, 6.54, 6.78], [-1.64, 8.18, 7.6], [-3.27, 6.54, 8.29], [-1.65, 8.19, 10.14], [-3.28, 6.55, 10.9], [-1.64, 8.18, 11.64], [-3.27, 6.55, 13.45], [-1.64, 8.18, 14.2], [-3.27, 6.55, 14.95], [-1.64, 8.18, 16.77], [-3.27, 6.55, 17.52], [-1.64, 8.18, 18.27], [-3.27, 6.55, 20.08], [-1.63, 8.19, 20.67], [-3.22, 6.69, 21.58], [-1.58, 8.26, 23.72], [-3.21, 6.36, 24.02], [-2.01, 8.21, 25.18], [-0.0, 13.08, 6.78], [-4.91, 8.18, 7.6], [-0.0, 13.09, 8.29], [1.62, 1.64, 10.14], [6.54, 6.55, 10.9], [1.64, 1.64, 11.64], [0.0, 0.0, 13.45], [-4.91, 8.18, 14.2], [0.0, 0.0, 14.95], [-4.91, 8.18, 16.77], [0.0, 0.0, 17.52], [-4.91, 8.18, 18.27], [0.0, 0.0, 20.08], [-4.9, 8.16, 20.64], [-0.01, 13.04, 21.57], [-4.75, 8.1, 23.49], [-6.44, 6.6, 23.86], [1.42, 1.89, 24.94], [-0.0, 3.26, 6.78], [1.63, 4.9, 7.6], [-0.0, 3.27, 8.29], [1.62, 4.91, 10.14], [-0.01, 3.27, 10.9], [1.64, 4.91, 11.64], [0.0, 3.27, 13.45], [1.64, 4.91, 14.2], [0.0, 3.27, 14.95], [1.64, 4.91, 16.77], [0.0, 3.27, 17.52], [1.64, 4.91, 18.27], [0.0, 3.27, 20.08], [1.66, 4.93, 20.68], [0.21, 3.28, 21.55], [1.78, 5.0, 23.63], [-0.03, 3.28, 23.76], [1.19, 4.88, 25.03], [-0.0, 6.54, 6.78], [1.63, 8.18, 7.6], [-0.0, 6.54, 8.29], [1.62, 8.19, 10.14], [-0.01, 6.55, 10.9], [1.64, 8.18, 11.64], [0.0, 6.55, 13.45], [1.64, 8.18, 14.2], [0.0, 6.55, 14.95], [1.64, 8.18, 16.77], [0.0, 6.55, 17.52], [1.64, 8.18, 18.27], [0.0, 6.55, 20.08], [1.67, 8.21, 20.65], [0.1, 6.65, 21.56], [1.77, 8.24, 23.62], [-0.02, 6.49, 23.8], [1.13, 8.03, 24.98], [-0.0, 9.81, 6.78], [1.63, 11.45, 7.6], [-0.0, 9.81, 8.29], [1.62, 11.46, 10.14], [-0.01, 9.82, 10.9], [-4.91, 4.91, 11.64], [0.0, 9.82, 13.45], [-4.91, 4.91, 14.2], [0.0, 9.82, 14.95], [-4.91, 4.91, 16.77], [0.0, 9.82, 17.52], [-4.91, 4.91, 18.27], [0.0, 9.82, 20.08], [-4.88, 4.9, 21.1], [-0.07, 9.8, 21.58], [-4.9, 4.93, 23.46], [0.18, 9.89, 23.93], [0.3, 10.14, 26.38], [-3.28, 9.81, 6.78], [-1.64, 11.45, 7.6], [-3.27, 9.81, 8.29], [4.9, 4.91, 10.14], [3.26, 3.27, 10.9], [4.91, 4.91, 11.64], [3.27, 3.27, 13.45], [4.91, 4.91, 14.2], [3.27, 3.27, 14.95], [4.91, 4.91, 16.77], [3.27, 3.27, 17.52], [4.91, 4.91, 18.27], [3.27, 3.27, 20.08], [-1.61, 11.47, 20.61], [-3.17, 9.89, 21.57], [-1.58, 11.42, 23.95], [-3.29, 9.79, 23.87], [4.33, 4.75, 25.33], [3.27, 6.54, 6.78], [4.91, 8.18, 7.6], [3.27, 6.54, 8.29], [4.9, 8.19, 10.14], [3.26, 6.55, 10.9], [-1.64, 1.64, 11.64], [3.27, 6.55, 13.45], [4.91, 8.18, 14.2], [3.27, 6.55, 14.95], [4.91, 8.18, 16.77], [3.27, 6.55, 17.52], [4.91, 8.18, 18.27], [3.27, 6.55, 20.08], [4.92, 8.17, 21.07], [3.29, 6.45, 21.59], [-1.53, 1.63, 23.5], [3.41, 6.68, 24.08], [3.53, 7.95, 26.01], [-3.74, 7.4, 38.02], [0.36, 9.58, 37.11], [-1.28, 7.4, 36.78], [-3.03, 9.58, 36.52], [1.02, 7.4, 35.22], [-1.42, 7.41, 33.84], [-3.2, 9.59, 33.66], [-5.0, 7.41, 33.42], [-0.91, 9.59, 32.07], [-3.32, 9.62, 30.65], [1.43, 9.62, 30.56], [-0.39, 7.42, 30.41], [-2.69, 7.6, 28.73], [1.81, 8.68, 27.0], [-0.14, 6.94, 27.7], [-1.66, 9.68, 26.9], [2.81, 5.21, 38.02], [0.36, 0.86, 37.11], [-1.28, 11.76, 36.78], [3.52, 7.4, 36.52], [1.02, 11.77, 35.22], [5.13, 5.23, 33.84], [3.35, 7.41, 33.66], [1.55, 5.23, 33.42], [5.64, 7.41, 32.07], [3.18, 7.36, 30.74], [-5.06, 7.42, 30.45], [-0.36, 11.79, 30.28], [3.93, 5.13, 28.69], [-4.9, 7.97, 27.17], [0.5, 12.23, 26.86], [4.87, 7.36, 27.44], [2.81, 9.58, 38.02], [0.36, 5.22, 37.11], [-1.28, 3.04, 36.78], [-3.03, 5.22, 36.52], [1.02, 3.04, 35.22], [-1.42, 3.05, 33.84], [-3.2, 5.23, 33.66], [1.55, 9.59, 33.42], [-0.91, 5.23, 32.07], [-3.39, 5.26, 30.72], [1.49, 5.23, 30.48], [-0.33, 3.04, 30.43], [-2.88, 2.97, 28.98], [1.64, 5.01, 27.2], [-0.29, 3.2, 27.67], [-2.25, 5.15, 27.45]], "relaxed_positions_A": [[3.27, 9.81, 6.78], [-1.64, 4.9, 7.6], [3.27, 9.81, 8.29], [-1.65, 4.91, 10.14], [3.26, 9.82, 10.9], [-1.64, 4.91, 11.64], [-3.27, 3.27, 13.45], [-1.64, 4.91, 14.2], [-3.27, 3.27, 14.95], [-1.64, 4.91, 16.77], [-3.27, 3.27, 17.52], [-1.64, 4.91, 18.27], [-3.27, 3.27, 20.08], [-1.65, 4.91, 21.04], [3.23, 9.75, 21.58], [-1.56, 4.91, 23.39], [-3.11, 3.35, 24.08], [-3.24, 4.87, 25.81], [-3.28, 6.54, 6.78], [-1.64, 8.18, 7.6], [-3.27, 6.54, 8.29], [-1.65, 8.19, 10.14], [-3.28, 6.55, 10.9], [-1.64, 8.18, 11.64], [-3.27, 6.55, 13.45], [-1.64, 8.18, 14.2], [-3.27, 6.55, 14.95], [-1.64, 8.18, 16.77], [-3.27, 6.55, 17.52], [-1.64, 8.18, 18.27], [-3.27, 6.55, 20.08], [-1.64, 8.19, 20.73], [-3.25, 6.68, 21.57], [-1.56, 8.25, 23.58], [-3.24, 6.38, 24.06], [-1.9, 8.2, 25.07], [-0.0, 13.08, 6.78], [-4.91, 8.18, 7.6], [-0.0, 13.09, 8.29], [1.62, 1.64, 10.14], [6.54, 6.55, 10.9], [1.64, 1.64, 11.64], [0.0, 0.0, 13.45], [-4.91, 8.18, 14.2], [0.0, 0.0, 14.95], [-4.91, 8.18, 16.77], [0.0, 0.0, 17.52], [-4.91, 8.18, 18.27], [0.0, 0.0, 20.08], [-4.92, 8.16, 20.7], [-0.06, 13.02, 21.57], [-4.75, 8.1, 23.35], [-6.43, 6.6, 23.9], [1.5, 1.8, 24.82], [-0.0, 3.26, 6.78], [1.63, 4.9, 7.6], [-0.0, 3.27, 8.29], [1.62, 4.91, 10.14], [-0.01, 3.27, 10.9], [1.64, 4.91, 11.64], [0.0, 3.27, 13.45], [1.64, 4.91, 14.2], [0.0, 3.27, 14.95], [1.64, 4.91, 16.77], [0.0, 3.27, 17.52], [1.64, 4.91, 18.27], [0.0, 3.27, 20.08], [1.64, 4.93, 20.73], [0.16, 3.29, 21.55], [1.79, 4.99, 23.6], [-0.01, 3.27, 23.81], [1.2, 4.88, 24.99], [-0.0, 6.54, 6.78], [1.63, 8.18, 7.6], [-0.0, 6.54, 8.29], [1.62, 8.19, 10.14], [-0.01, 6.55, 10.9], [1.64, 8.18, 11.64], [0.0, 6.55, 13.45], [1.64, 8.18, 14.2], [0.0, 6.55, 14.95], [1.64, 8.18, 16.77], [0.0, 6.55, 17.52], [1.64, 8.18, 18.27], [0.0, 6.55, 20.08], [1.66, 8.21, 20.71], [0.06, 6.64, 21.56], [1.8, 8.26, 23.55], [-0.03, 6.49, 23.84], [1.2, 8.03, 24.92], [-0.0, 9.81, 6.78], [1.63, 11.45, 7.6], [-0.0, 9.81, 8.29], [1.62, 11.46, 10.14], [-0.01, 9.82, 10.9], [-4.91, 4.91, 11.64], [0.0, 9.82, 13.45], [-4.91, 4.91, 14.2], [0.0, 9.82, 14.95], [-4.91, 4.91, 16.77], [0.0, 9.82, 17.52], [-4.91, 4.91, 18.27], [0.0, 9.82, 20.08], [-4.89, 4.9, 21.14], [-0.09, 9.81, 21.57], [-4.9, 4.92, 23.45], [0.17, 9.87, 23.96], [0.34, 10.12, 26.37], [-3.28, 9.81, 6.78], [-1.64, 11.45, 7.6], [-3.27, 9.81, 8.29], [4.9, 4.91, 10.14], [3.26, 3.27, 10.9], [4.91, 4.91, 11.64], [3.27, 3.27, 13.45], [4.91, 4.91, 14.2], [3.27, 3.27, 14.95], [4.91, 4.91, 16.77], [3.27, 3.27, 17.52], [4.91, 4.91, 18.27], [3.27, 3.27, 20.08], [-1.62, 11.47, 20.63], [-3.21, 9.92, 21.56], [-1.58, 11.43, 23.93], [-3.28, 9.77, 23.88], [4.34, 4.76, 25.31], [3.27, 6.54, 6.78], [4.91, 8.18, 7.6], [3.27, 6.54, 8.29], [4.9, 8.19, 10.14], [3.26, 6.55, 10.9], [-1.64, 1.64, 11.64], [3.27, 6.55, 13.45], [4.91, 8.18, 14.2], [3.27, 6.55, 14.95], [4.91, 8.18, 16.77], [3.27, 6.55, 17.52], [4.91, 8.18, 18.27], [3.27, 6.55, 20.08], [4.91, 8.17, 21.13], [3.26, 6.47, 21.58], [-1.52, 1.62, 23.48], [3.39, 6.68, 24.12], [3.58, 8.02, 25.99], [-3.76, 7.43, 38.04], [0.34, 9.62, 37.14], [-1.3, 7.43, 36.81], [-3.05, 9.61, 36.55], [1.0, 7.44, 35.24], [-1.44, 7.44, 33.87], [-3.22, 9.63, 33.68], [-5.02, 7.44, 33.45], [-0.93, 9.63, 32.1], [-3.31, 9.64, 30.61], [1.4, 9.65, 30.61], [-0.38, 7.43, 30.41], [-2.62, 7.6, 28.75], [1.84, 8.69, 27.01], [-0.11, 6.94, 27.64], [-1.62, 9.71, 26.91], [2.79, 5.25, 38.04], [0.34, 0.89, 37.14], [-1.3, 11.8, 36.81], [3.49, 7.43, 36.55], [1.0, 11.8, 35.24], [5.11, 5.26, 33.87], [3.32, 7.44, 33.68], [1.52, 5.26, 33.45], [5.62, 7.44, 32.1], [3.17, 7.37, 30.73], [-5.12, 7.48, 30.38], [-0.36, 11.82, 30.28], [3.97, 5.16, 28.7], [-4.89, 7.97, 27.32], [0.62, 12.23, 26.89], [4.9, 7.43, 27.47], [2.79, 9.61, 38.04], [0.34, 5.25, 37.14], [-1.3, 3.07, 36.81], [-3.05, 5.25, 36.55], [1.0, 3.07, 35.24], [-1.44, 3.08, 33.87], [-3.22, 5.26, 33.68], [1.52, 9.62, 33.45], [-0.93, 5.26, 32.1], [-3.4, 5.32, 30.71], [1.44, 5.24, 30.35], [-0.41, 3.08, 30.44], [-2.95, 2.99, 28.99], [1.69, 5.03, 27.2], [-0.27, 3.29, 27.67], [-2.28, 5.15, 27.48]], "largest_force_eV_per_A": 0.071}, "notes_on_the_results": {"warnings": ["The joined cell has rearranged, moving an atom of O in CaO₂ by 2.4 Å and an atom of Au in AuSn by 1.5 Å, and another search could end elsewhere.", "The crystals have begun to react or mix, and the values include that. These atoms have lost at least half of their shortest bonds to their own crystal, and are bonded to the other: 3 O of CaO₂ (from O to Sn) and 1 Sn of AuSn (from Au to O)."]}, "run_times": ["structure search with the learned potential PET-MAD and D3 (192 atoms): 710 s on 16 vCPUs (AMD EPYC).", "r²SCAN+rVV10 potentials and edges of a bulk crystal in our DFT code (3 atoms): 4 s on 16 vCPUs (AMD EPYC).", "HSE06 band edges of a bulk crystal in our DFT code (3 atoms): 6 s on 16 vCPUs (AMD EPYC).", "r²SCAN+rVV10 relaxation of a slab in our DFT code, 5 runs (48 to 192 atoms): 53 to 839 s each on 16 vCPUs (AMD EPYC, Intel Xeon).", "r²SCAN+rVV10 single point of a slab in our DFT code, 2 runs (192 atoms): 278 to 596 s each on 60 vCPUs (AMD EPYC, Intel Xeon).", "r²SCAN+rVV10 single point of a slab in our DFT code, 3 runs (48 to 144 atoms): 53 to 182 s each on 16 vCPUs (AMD EPYC, Intel Xeon)."]}